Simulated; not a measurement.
{"material": "Pnnm FeSe₂(101) on F-43m GaAs(110)", "family": "junctions of semiconductors and insulators", "design": {"substrate": "GaAs", "film": "FeSe2", "fit": 1}, "method": "One abrupt interface between two stoichiometric slabs in vacuum, at 0 K, with the film strained to the substrate. Indices are on the axes of each space group's standard setting. Each crystal was relaxed beforehand in r²SCAN+rVV10 in VASP. The learned potential PET-MAD ranked its faces and endings, and with D3 chose the arrangement, and but for magnetic metals and some other magnets set the film's thinning and inner displacements and each slab's far face, which DFT holds as they are. r²SCAN+rVV10 in our DFT code (PAW, 480 eV, dipole correction) relaxed up to 6 Å on each side of the interface, and the same atoms of each slab alone, for up to three pairs of endings. The values are those of the pair with the highest work of separation less the cost of its two cuts, which is the potential's less what the bare slabs gain in DFT. Band edges are those of the unstrained bulk crystals in HSE06, plus any spin–orbit shift, lined up by the atoms' potentials in each slab's middle, and followed to the interface along any field there. The spin–orbit shifts of GaAs and FeSe₂ are from r²SCAN in VASP.", "check_against_measurements": {"summary": "The valence offsets were compared with published measurements on 103 pairs, whatever face was measured, and the conduction offsets on 40, many of them derived from measured gaps. They were 0.91 and 0.93 eV off (root mean square). Half of the valence offsets were within 0.38 eV, but 19 missed by over 1 eV, and the worst by 3.9 eV. Sorted afterwards, those with a face that is said to be made neutral by a partly filled plane, or with a warning of a field, did no better than predicting no change, and those with a gap of over 6 eV were about 1.2 eV off. The work and the dipole are unchecked. About a fifth of the library was added after this comparison: most of its magnets, ordered alloys and semimetals, every crystal of over 24 atoms, and those with Pr, Nd or a noble gas.", "properties": {"valence offset": {"bar": "missed, with a mean error in a change of 0.92 eV, against a bar of 0.35 and 1.76 for predicting no change", "least_change_taken_as_resolved": "0.95 eV"}, "conduction offset": {"bar": "missed, with a mean error in a change of 0.70 eV, against a bar of 0.35 and 1.42 for predicting no change", "least_change_taken_as_resolved": "0.95 eV"}}}, "known_limit": "Our DFT code often warns that a k-mesh, which is shifted off Γ, lacks the crystal's symmetry. For 107 bulk crystals with that warning, the HSE06 gaps were within 0.1 eV of VASP's. Its effect on the slabs is untested.", "warnings": ["Nothing tests how far the two crystals would react in time, or whether this interface could be grown. Other faces, endings or oxygen contents can give very different values."], "caution": "Some of these results are doubtful; see the notes after them.", "substrate": {"formula": "GaAs", "space_group": "F-43m", "lattice_lengths_A": [5.65, 5.65, 5.65], "face": "(110)", "cells_in_the_ending": 1, "outer_planes_before_relaxing": "GaAs, GaAs at 2.0 Å", "on_the_relaxed_bare_face": "each element's outermost atom lies at a depth of 0.0 Å for As and 0.7 Å for Ga", "hse06_gap_eV": 1.31, "r2scan_rvv10_gap_without_spin_orbit_coupling_eV": 1.02, "spin_orbit_coupling_included": true, "bare_ionisation_energy_eV": 5.17, "bare_electron_affinity_eV": 3.87}, "film": {"formula": "FeSe2", "space_group": "Pnnm", "lattice_lengths_A": [4.77, 5.745, 3.572], "face": "(101)", "cells_in_the_ending": 1, "outer_planes_before_relaxing": "Se₂, Fe₂ at 0.6 Å, Se₂ at 1.2 Å, Se₂ at 2.9 Å", "on_the_relaxed_bare_face": "each element's outermost atom lies at a depth of 0.0 Å for Se and 0.7 Å for Fe", "note": "The lattice lengths are the unstrained crystal's, and the bare levels the strained film's.", "hse06_gap_eV": 1.55, "r2scan_rvv10_gap_without_spin_orbit_coupling_eV": 0.79, "spin_orbit_coupling_included": true, "bare_ionisation_energy_eV": 5.46, "bare_electron_affinity_eV": 3.91}, "fit": "2 cells of FeSe₂(101) on 3 of GaAs(110), with [010] along [001], in 67.7 Å² and 168 atoms; the film is strained by +0.6% and −1.7% in the plane and +0.3% along its normal", "values": {"valence_offset_eV": -0.23, "conduction_offset_eV": 0.01, "work_of_separation_J_per_m2": 0.76, "shortest_distance_across_A": 2.4, "interface_dipole_eV": 0.06, "alignment": "between types I and II, as the two conduction edges are nearly level"}, "standard_errors": {}, "definitions": {"valence_offset_eV": "The film's valence edge less the substrate's.", "conduction_offset_eV": "The film's conduction edge less the substrate's.", "work_of_separation_J_per_m2": "The energy to part the interface into two relaxed slabs, with the film still strained.", "shortest_distance_across_A": "The shortest distance between an atom of the substrate and one of the film.", "interface_dipole_eV": "How far joining raises the film's levels against the substrate's, from where a common vacuum level puts them."}, "search": ["the learned potential PET-MAD, with D3's dispersion, relaxed 32 placings, and has a work of separation of 0.73 J/m² for this one", "GaAs ends, before relaxing and in one cell of its face, in GaAs, GaAs at 2.0 Å", "FeSe₂ ends, before relaxing and in one cell of its face, in Se₂, Fe₂ at 0.6 Å, Se₂ at 1.2 Å, Se₂ at 2.9 Å"], "other_endings": [], "bonding": "shortest distance across 2.40 Å (Fe–Ga, the film's atom first); contacts within 1.17 times their covalent radii and 0.7 Å of both atoms' shortest: Fe–Ga 1.5 per nm² at 2.40 Å, Fe–As 3.0 per nm² at 2.47–2.68 Å, Se–Ga 3.0 per nm² at 2.49–2.69 Å, Se–As 1.5 per nm² at 2.58 Å", "structure": {"cell_A": [[0.0, 5.65, 0.0], [-11.985, 0.0, 0.0], [0.0, 0.0, 60.48]], "symbols": "Ga As Ga As Ga As Ga As Ga As Ga As Ga As Ga As Ga As Ga As Ga As Ga As Ga As Ga As Ga As Ga As Ga As Ga As Ga As Ga As Ga As Ga As Ga As Ga As Ga As Ga As Ga As Ga As Ga As Ga As Ga As Ga As Ga As Ga As Ga As Ga As Se Se Fe Fe Se Se Se Se Fe Fe Se Se Se Se Fe Fe Se Se Se Se Fe Fe Se Se Se Se Fe Fe Se Se Se Se Fe Fe Se Se Se Se Fe Fe Se Se Se Se Fe Fe Se Se Se Se Fe Fe Se Se Se Se Fe Fe Se Se Se Se Fe Fe Se Se Se Se Fe Fe Se Se Se Se Fe Fe Se Se Se Se Fe Fe Se Se Se Se Fe Fe Se Se Se Se Fe Fe Se Se", "substrate_atoms": 72, "positions_from_the_learned_potential_A": [[-6.0, 2.42, 8.27], [-8.0, 1.23, 7.6], [-7.99, 0.01, 9.76], [-6.0, 4.25, 9.86], [-5.99, 2.81, 11.85], [-7.99, 1.39, 11.82], [-7.99, 0.0, 13.84], [-5.99, 4.24, 13.84], [-5.99, 2.82, 15.83], [-7.99, 1.41, 15.83], [-7.99, 0.0, 17.83], [-5.99, 4.24, 17.83], [-5.99, 2.82, 19.83], [-7.99, 1.41, 19.83], [-7.99, 0.0, 21.83], [-5.99, 4.24, 21.83], [-5.99, 2.82, 23.82], [-7.99, 1.41, 23.82], [-7.98, 0.03, 25.87], [-6.01, 4.21, 25.86], [-6.05, 2.78, 27.9], [-8.0, 1.3, 27.96], [-8.02, 5.44, 30.04], [-5.86, 4.15, 29.91], [-2.0, 2.42, 8.27], [-4.0, 1.23, 7.6], [-4.0, 0.01, 9.76], [-2.0, 4.25, 9.86], [-2.0, 2.81, 11.85], [-4.0, 1.39, 11.82], [-3.99, 0.0, 13.84], [-2.0, 4.24, 13.84], [-2.0, 2.82, 15.83], [-3.99, 1.41, 15.83], [-3.99, 0.0, 17.83], [-2.0, 4.24, 17.83], [-2.0, 2.82, 19.83], [-3.99, 1.41, 19.83], [-3.99, 0.0, 21.83], [-2.0, 4.24, 21.83], [-2.0, 2.82, 23.82], [-3.99, 1.41, 23.82], [-4.02, 5.64, 25.79], [-2.0, 4.28, 25.77], [-1.98, 2.92, 27.77], [-3.96, 1.51, 27.7], [-4.08, 0.04, 29.57], [-1.92, 4.41, 29.74], [-9.99, 2.42, 8.27], [-0.01, 1.23, 7.6], [-0.0, 0.01, 9.76], [-9.99, 4.25, 9.86], [-9.99, 2.81, 11.85], [-0.0, 1.39, 11.82], [-11.98, 0.0, 13.84], [-9.99, 4.24, 13.84], [-9.99, 2.82, 15.83], [0.0, 1.41, 15.83], [0.0, 0.0, 17.83], [-9.99, 4.24, 17.83], [-9.99, 2.82, 19.83], [-11.98, 1.41, 19.83], [-11.98, 0.0, 21.83], [-9.99, 4.24, 21.83], [-9.99, 2.82, 23.82], [0.0, 1.41, 23.82], [-11.95, 5.62, 25.78], [-9.95, 4.22, 25.85], [-9.95, 2.76, 27.83], [-0.02, 1.48, 27.7], [-11.73, 0.02, 29.57], [-10.1, 3.99, 29.91], [-9.23, 5.51, 52.88], [-6.23, 4.16, 52.87], [-8.36, 3.5, 52.14], [-11.36, 0.53, 52.14], [-7.57, 1.35, 51.76], [-10.57, 2.68, 51.76], [-11.27, 5.51, 50.02], [-8.28, 4.17, 50.02], [-10.43, 3.43, 49.45], [-7.43, 0.6, 49.45], [-9.6, 1.34, 48.83], [-6.61, 2.69, 48.83], [-7.4, 5.52, 47.2], [-10.4, 4.16, 47.2], [-6.58, 3.43, 46.59], [-9.58, 0.61, 46.59], [-5.76, 1.34, 45.97], [-8.76, 2.7, 45.97], [-9.56, 5.52, 44.33], [-6.56, 4.16, 44.33], [-8.74, 3.43, 43.72], [-5.74, 0.61, 43.72], [-7.91, 1.34, 43.11], [-10.91, 2.7, 43.1], [-5.72, 5.52, 41.47], [-8.71, 4.16, 41.46], [-10.89, 3.43, 40.85], [-7.89, 0.61, 40.85], [-10.07, 1.34, 40.24], [-7.07, 2.7, 40.24], [-7.87, 5.52, 38.6], [-10.86, 4.16, 38.59], [-7.05, 3.43, 37.98], [-10.04, 0.61, 37.98], [-6.23, 1.34, 37.37], [-9.23, 2.7, 37.37], [-10.02, 5.52, 35.75], [-7.02, 4.16, 35.73], [-9.2, 3.43, 35.15], [-6.2, 0.6, 35.11], [-8.39, 1.33, 34.54], [-5.38, 2.7, 34.49], [-6.2, 5.49, 32.86], [-9.13, 4.14, 32.92], [-11.23, 3.38, 32.19], [-8.35, 0.59, 32.32], [-10.51, 1.29, 31.62], [-7.57, 2.62, 31.72], [-3.24, 5.51, 52.88], [-0.24, 4.16, 52.87], [-2.37, 3.5, 52.14], [-5.36, 0.53, 52.14], [-1.58, 1.35, 51.76], [-4.58, 2.68, 51.76], [-5.28, 5.51, 50.02], [-2.29, 4.17, 50.02], [-4.44, 3.43, 49.45], [-1.44, 0.6, 49.45], [-3.61, 1.34, 48.83], [-0.62, 2.69, 48.83], [-1.41, 5.52, 47.2], [-4.41, 4.16, 47.2], [-0.59, 3.43, 46.59], [-3.58, 0.61, 46.59], [-11.75, 1.34, 45.97], [-2.77, 2.7, 45.97], [-3.56, 5.52, 44.33], [-0.57, 4.16, 44.33], [-2.74, 3.43, 43.72], [-11.73, 0.61, 43.72], [-1.92, 1.34, 43.11], [-4.92, 2.7, 43.1], [-11.71, 5.52, 41.47], [-2.72, 4.16, 41.46], [-4.9, 3.43, 40.85], [-1.9, 0.61, 40.85], [-4.07, 1.34, 40.24], [-1.08, 2.7, 40.24], [-1.88, 5.52, 38.6], [-4.87, 4.16, 38.59], [-1.06, 3.43, 37.98], [-4.05, 0.61, 37.98], [-0.23, 1.34, 37.37], [-3.23, 2.7, 37.37], [-4.03, 5.53, 35.73], [-1.03, 4.17, 35.72], [-3.2, 3.45, 35.09], [-0.2, 0.61, 35.11], [-2.36, 1.37, 34.5], [-11.37, 2.7, 34.49], [-0.14, 5.51, 32.85], [-3.2, 4.22, 32.86], [-5.42, 3.41, 32.21], [-2.36, 0.68, 32.32], [-4.48, 1.36, 31.67], [-1.42, 2.73, 31.61]], "relaxed_positions_A": [[-6.0, 2.42, 8.27], [-8.0, 1.23, 7.6], [-7.99, 0.01, 9.76], [-6.0, 4.25, 9.86], [-5.99, 2.81, 11.85], [-7.99, 1.39, 11.82], [-7.99, 0.0, 13.84], [-5.99, 4.24, 13.84], [-5.99, 2.82, 15.83], [-7.99, 1.41, 15.83], [-7.99, 0.0, 17.83], [-5.99, 4.24, 17.83], [-5.99, 2.82, 19.83], [-7.99, 1.41, 19.83], [-7.99, 0.0, 21.83], [-5.99, 4.24, 21.83], [-5.99, 2.82, 23.82], [-7.99, 1.41, 23.82], [-7.98, 0.03, 25.87], [-6.01, 4.21, 25.87], [-6.06, 2.8, 27.91], [-8.0, 1.29, 27.96], [-8.04, 5.47, 30.07], [-5.88, 4.17, 29.91], [-2.0, 2.42, 8.27], [-4.0, 1.23, 7.6], [-4.0, 0.01, 9.76], [-2.0, 4.25, 9.86], [-2.0, 2.81, 11.85], [-4.0, 1.39, 11.82], [-3.99, 0.0, 13.84], [-2.0, 4.24, 13.84], [-2.0, 2.82, 15.83], [-3.99, 1.41, 15.83], [-3.99, 0.0, 17.83], [-2.0, 4.24, 17.83], [-2.0, 2.82, 19.83], [-3.99, 1.41, 19.83], [-3.99, 0.0, 21.83], [-2.0, 4.24, 21.83], [-2.0, 2.82, 23.82], [-3.99, 1.41, 23.82], [-4.02, 5.64, 25.8], [-2.0, 4.28, 25.78], [-1.98, 2.93, 27.79], [-3.97, 1.52, 27.72], [-4.1, 0.04, 29.6], [-1.93, 4.45, 29.78], [-9.99, 2.42, 8.27], [-0.01, 1.23, 7.6], [-0.0, 0.01, 9.76], [-9.99, 4.25, 9.86], [-9.99, 2.81, 11.85], [-0.0, 1.39, 11.82], [-11.98, 0.0, 13.84], [-9.99, 4.24, 13.84], [-9.99, 2.82, 15.83], [0.0, 1.41, 15.83], [0.0, 0.0, 17.83], [-9.99, 4.24, 17.83], [-9.99, 2.82, 19.83], [-11.98, 1.41, 19.83], [-11.98, 0.0, 21.83], [-9.99, 4.24, 21.83], [-9.99, 2.82, 23.82], [0.0, 1.41, 23.82], [-11.97, 5.62, 25.78], [-9.96, 4.23, 25.84], [-9.96, 2.77, 27.82], [-0.03, 1.47, 27.71], [-11.72, -0.0, 29.58], [-10.1, 3.98, 29.89], [-9.24, 5.5, 52.88], [-6.24, 4.15, 52.87], [-8.38, 3.49, 52.14], [-11.37, 0.52, 52.14], [-7.59, 1.34, 51.76], [-10.58, 2.67, 51.76], [-11.29, 5.5, 50.01], [-8.29, 4.16, 50.02], [-10.44, 3.42, 49.45], [-7.45, 0.59, 49.45], [-9.62, 1.33, 48.83], [-6.62, 2.67, 48.83], [-7.42, 5.51, 47.2], [-10.41, 4.15, 47.2], [-6.6, 3.42, 46.59], [-9.59, 0.59, 46.59], [-5.77, 1.33, 45.97], [-8.77, 2.69, 45.97], [-9.57, 5.51, 44.33], [-6.57, 4.15, 44.33], [-8.75, 3.42, 43.72], [-5.75, 0.59, 43.72], [-7.93, 1.33, 43.1], [-10.93, 2.69, 43.1], [-5.73, 5.51, 41.46], [-8.73, 4.15, 41.46], [-10.9, 3.42, 40.85], [-7.9, 0.59, 40.85], [-10.08, 1.33, 40.24], [-7.09, 2.69, 40.23], [-7.88, 5.51, 38.6], [-10.88, 4.15, 38.59], [-7.06, 3.42, 37.98], [-10.06, 0.59, 37.98], [-6.24, 1.33, 37.37], [-9.24, 2.69, 37.37], [-10.03, 5.51, 35.75], [-7.04, 4.15, 35.74], [-9.21, 3.42, 35.15], [-6.21, 0.59, 35.12], [-8.4, 1.33, 34.54], [-5.4, 2.68, 34.49], [-6.24, 5.48, 32.88], [-9.13, 4.13, 32.92], [-11.26, 3.38, 32.22], [-8.35, 0.58, 32.33], [-10.52, 1.29, 31.62], [-7.59, 2.59, 31.67], [-3.25, 5.5, 52.88], [-0.25, 4.15, 52.87], [-2.38, 3.49, 52.14], [-5.38, 0.52, 52.14], [-1.6, 1.34, 51.76], [-4.59, 2.67, 51.76], [-5.3, 5.5, 50.01], [-2.3, 4.16, 50.02], [-4.45, 3.42, 49.45], [-1.45, 0.59, 49.45], [-3.63, 1.33, 48.83], [-0.63, 2.67, 48.83], [-1.42, 5.51, 47.2], [-4.42, 4.15, 47.2], [-0.61, 3.42, 46.59], [-3.6, 0.59, 46.59], [-11.77, 1.33, 45.97], [-2.78, 2.69, 45.97], [-3.58, 5.51, 44.33], [-0.58, 4.15, 44.33], [-2.76, 3.42, 43.72], [-11.74, 0.59, 43.72], [-1.93, 1.33, 43.1], [-4.93, 2.69, 43.1], [-11.72, 5.51, 41.46], [-2.73, 4.15, 41.46], [-4.91, 3.42, 40.85], [-1.91, 0.59, 40.85], [-4.09, 1.33, 40.24], [-1.09, 2.69, 40.23], [-1.89, 5.51, 38.6], [-4.89, 4.15, 38.59], [-1.07, 3.42, 37.98], [-4.06, 0.59, 37.98], [-0.25, 1.33, 37.37], [-3.25, 2.69, 37.37], [-4.05, 5.51, 35.73], [-1.05, 4.16, 35.72], [-3.23, 3.43, 35.1], [-0.23, 0.6, 35.1], [-2.37, 1.36, 34.48], [-11.37, 2.68, 34.49], [-0.14, 5.5, 32.84], [-3.22, 4.2, 32.88], [-5.42, 3.4, 32.22], [-2.36, 0.65, 32.28], [-4.48, 1.36, 31.67], [-1.43, 2.74, 31.64]], "largest_force_eV_per_A": 0.071}, "notes_on_the_results": {"warnings": ["The comparison with measurements had no search of the whole zone, and took every spin–orbit shift from r²SCAN, so it doesn't test how the edges of FeSe₂ are found here."]}, "run_times": ["structure search with the learned potential PET-MAD and D3 (168 atoms): 160 s on 16 vCPUs (Intel Xeon).", "r²SCAN+rVV10 potentials and edges of a bulk crystal in our DFT code, 2 runs (2 to 6 atoms): 6 to 9 s each on 16 vCPUs (AMD EPYC, Intel Xeon).", "HSE06 band edges of a bulk crystal in our DFT code, 2 runs (2 to 6 atoms): 11 to 12 s each on 16 vCPUs (AMD EPYC, Intel Xeon).", "r²SCAN+rVV10 relaxation of a slab in our DFT code, 3 runs (72 to 168 atoms): 52 to 1,215 s each on 16 vCPUs (AMD EPYC).", "r²SCAN+rVV10 single point of a slab in our DFT code, 3 runs (72 to 168 atoms): 46 to 325 s each on 16 vCPUs (AMD EPYC).", "HSE06 band edges of GaAs, at listed points and over the zone, in our DFT code (2 atoms): 12 s on 16 vCPUs (AMD EPYC).", "HSE06 band edges of FeSe₂, at listed points and over the zone, in our DFT code (6 atoms): 11 s on 16 vCPUs (AMD EPYC)."]}